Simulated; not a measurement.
{"material": "Pna2₁ MgGeN₂(100) on Fm-3m NaH(100)", "family": "junctions of semiconductors and insulators", "design": {"substrate": "NaH", "film": "MgGeN2", "fit": 1}, "method": "One abrupt interface between two stoichiometric slabs in vacuum, at 0 K, with the film strained to the substrate. Indices are on the axes of each space group's standard setting. Each crystal was relaxed beforehand in r²SCAN+rVV10 in VASP. The learned potential PET-MAD ranked its faces and endings, and with D3 chose the arrangement, and but for magnetic metals and some other magnets set the film's thinning and inner displacements and each slab's far face, which DFT holds as they are. r²SCAN+rVV10 in our DFT code (PAW, 480 eV, dipole correction) relaxed up to 6 Å on each side of the interface, and the same atoms of each slab alone, for up to three pairs of endings. The values are those of the pair with the highest work of separation less the cost of its two cuts, which is the potential's less what the bare slabs gain in DFT. Band edges are those of the unstrained bulk crystals in HSE06, plus any spin–orbit shift from r²SCAN in VASP, lined up by the atoms' potentials in each slab's middle, and followed to the interface along any field there.", "check_against_measurements": {"summary": "The valence offsets were compared with published measurements on 103 pairs, whatever face was measured, and the conduction offsets on 40, many of them derived from measured gaps. They were 0.91 and 0.93 eV off (root mean square). Half of the valence offsets were within 0.38 eV, but 19 missed by over 1 eV, and the worst by 3.9 eV. Sorted afterwards, those with a face that is said to be made neutral by a partly filled plane, or with a warning of a field, did no better than predicting no change, and those with a gap of over 6 eV were about 1.2 eV off. The work and the dipole are unchecked. About a fifth of the library was added after this comparison: most of its magnets, ordered alloys and semimetals, every crystal of over 24 atoms, and those with Pr, Nd or a noble gas.", "properties": {"valence offset": {"bar": "missed, with a mean error in a change of 0.92 eV, against a bar of 0.35 and 1.76 for predicting no change", "least_change_taken_as_resolved": "0.95 eV"}, "conduction offset": {"bar": "missed, with a mean error in a change of 0.70 eV, against a bar of 0.35 and 1.42 for predicting no change", "least_change_taken_as_resolved": "0.95 eV"}}}, "known_limit": "Our DFT code often warns that a k-mesh, which is shifted off Γ, lacks the crystal's symmetry. For 107 bulk crystals with that warning, the HSE06 gaps were within 0.1 eV of VASP's. Its effect on the slabs is untested.", "warnings": ["Nothing tests how far the two crystals would react in time, or whether this interface could be grown. Other faces, endings or oxygen contents can give very different values."], "caution": "Some of these results are doubtful; see the notes after them.", "substrate": {"formula": "NaH", "space_group": "Fm-3m", "lattice_lengths_A": [4.759, 4.759, 4.759], "face": "(100)", "cells_in_the_ending": 1, "outer_planes_before_relaxing": "NaH, NaH at 2.4 Å", "on_the_relaxed_bare_face": "each element's outermost atom lies at a depth of 0.0 Å for H and 0.0 Å for Na", "hse06_gap_eV": 4.9, "r2scan_rvv10_gap_without_spin_orbit_coupling_eV": 4.4, "spin_orbit_coupling_included": false, "bare_ionisation_energy_eV": 5.02, "bare_electron_affinity_eV": 0.13}, "film": {"formula": "MgGeN2", "space_group": "Pna2_1", "lattice_lengths_A": [5.491, 6.593, 5.162], "face": "(100)", "cells_in_the_ending": 1, "outer_planes_before_relaxing": "MgGeN₂, MgGeN₂ at 1.0 Å, MgGeN₂ at 2.9 Å", "on_the_relaxed_bare_face": "each element's outermost atom lies at a depth of 0.0 Å for N, 0.1 Å for Mg and 0.5 Å for Ge", "note": "The lattice lengths are the unstrained crystal's, and the bare levels the strained film's.", "hse06_gap_eV": 4.17, "r2scan_rvv10_gap_without_spin_orbit_coupling_eV": 3.33, "spin_orbit_coupling_included": true, "bare_ionisation_energy_eV": 6.37, "bare_electron_affinity_eV": 2.21}, "fit": "2 cells of MgGeN₂(100) on 6 of NaH(100), with [010] along [011], in 67.9 Å² and 208 atoms; the film is strained by +2.1% and −2.2% in the plane and −0.2% along its normal", "values": {"valence_offset_eV": 0.76, "conduction_offset_eV": 0.03, "work_of_separation_J_per_m2": 1.09, "shortest_distance_across_A": 1.61, "interface_dipole_eV": 2.11, "alignment": "between types I and II, as the two conduction edges are nearly level"}, "standard_errors": {}, "definitions": {"valence_offset_eV": "The film's valence edge less the substrate's.", "conduction_offset_eV": "The film's conduction edge less the substrate's.", "work_of_separation_J_per_m2": "The energy to part the interface into two relaxed slabs, with the film still strained.", "shortest_distance_across_A": "The shortest distance between an atom of the substrate and one of the film.", "interface_dipole_eV": "How far joining raises the film's levels against the substrate's, from where a common vacuum level puts them."}, "search": ["the learned potential PET-MAD, with D3's dispersion, relaxed 32 placings, and has a work of separation of 1.23 J/m² for this one", "NaH ends, before relaxing and in one cell of its face, in NaH, NaH at 2.4 Å", "MgGeN₂ ends, before relaxing and in one cell of its face, in MgGeN₂, MgGeN₂ at 1.0 Å, MgGeN₂ at 2.9 Å"], "other_endings": [], "bonding": "shortest distance across 1.61 Å (Ge–H, the film's atom first); contacts within 1.17 times their covalent radii and 0.7 Å of both atoms' shortest: Ge–H 2.9 per nm² at 1.61–1.67 Å, N–Na 7.4 per nm² at 2.42–2.62 Å, Ge–Na 4.4 per nm² at 2.80–3.19 Å, Mg–Na 2.9 per nm² at 2.87–3.23 Å", "structure": {"cell_A": [[6.73, 0.0, 0.0], [0.0, 10.095, 0.0], [0.0, 0.0, 50.4]], "symbols": "Na H Na H Na H Na H Na H Na H Na H Na H Na H Na H Na H Na H Na H Na H Na H Na H Na H Na H Na H Na H Na H Na H Na H Na H Na H Na H Na H Na H Na H Na H Na H Na H Na H Na H Na H Na H Na H Na H Na H Na H Na H Na H Na H Na H Na H Na H Na H Na H N Mg Ge N N Ge Mg N N Mg Ge N N Ge Mg N N Mg Ge N N Ge Mg N N Mg Ge N N Ge Mg N N Mg Ge N N Ge Mg N N Mg Ge N N Ge Mg N N Mg Ge N N Ge Mg N N Mg Ge N N Ge Mg N N Mg Ge N N Ge Mg N N Mg Ge N N Ge Mg N N Mg Ge N N Ge Mg N N Mg Ge N N Ge Mg N N Mg Ge N N Ge Mg N N Mg Ge N N Ge Mg N", "substrate_atoms": 96, "positions_from_the_learned_potential_A": [[1.68, 1.68, 7.0], [6.73, 0.0, 6.98], [3.38, 3.37, 9.37], [1.69, 1.69, 9.38], [1.68, 1.68, 11.75], [-0.0, 3.37, 11.75], [0.0, 0.0, 14.12], [1.68, 1.68, 14.12], [1.68, 1.68, 16.5], [3.37, -0.0, 16.5], [0.0, 0.0, 18.88], [1.68, 1.68, 18.88], [1.65, 1.71, 21.16], [0.03, 9.99, 21.2], [6.63, 0.38, 23.85], [1.7, 1.68, 23.22], [1.68, 5.05, 7.0], [6.73, 3.37, 6.98], [3.38, 6.74, 9.37], [1.69, 5.05, 9.38], [1.68, 5.05, 11.75], [-0.0, 6.73, 11.75], [-0.0, 3.37, 14.12], [1.68, 5.05, 14.12], [1.68, 5.05, 16.5], [3.37, 3.37, 16.5], [-0.0, 3.37, 18.88], [1.68, 5.05, 18.88], [1.69, 4.99, 21.27], [0.02, 3.47, 21.22], [6.63, 3.0, 23.88], [1.82, 4.59, 24.62], [1.68, 8.41, 7.0], [6.73, 6.73, 6.98], [3.38, 0.01, 9.37], [1.69, 8.42, 9.38], [1.68, 8.41, 11.75], [-0.0, 10.1, 11.75], [-0.0, 6.73, 14.12], [1.68, 8.41, 14.12], [1.68, 8.41, 16.5], [3.37, 6.73, 16.5], [-0.0, 6.73, 18.88], [1.68, 8.41, 18.88], [1.67, 8.43, 21.21], [0.03, 6.74, 21.73], [6.61, 6.7, 24.11], [1.84, 9.46, 24.56], [5.05, 1.68, 7.0], [3.36, 0.0, 6.98], [0.01, 3.37, 9.37], [5.05, 1.69, 9.38], [5.05, 1.68, 11.75], [3.37, 3.37, 11.75], [3.37, -0.0, 14.12], [5.05, 1.68, 14.12], [5.05, 1.68, 16.5], [6.73, -0.0, 16.5], [3.37, -0.0, 18.88], [5.05, 1.68, 18.88], [5.08, 1.72, 21.06], [3.33, 9.97, 21.17], [3.42, 0.27, 23.4], [5.04, 1.64, 23.05], [5.05, 5.05, 7.0], [3.36, 3.37, 6.98], [0.01, 6.74, 9.37], [5.05, 5.05, 9.38], [5.05, 5.05, 11.75], [3.37, 6.73, 11.75], [3.37, 3.37, 14.12], [5.05, 5.05, 14.12], [5.05, 5.05, 16.5], [6.73, 3.37, 16.5], [3.37, 3.37, 18.88], [5.05, 5.05, 18.88], [5.03, 4.94, 21.47], [3.34, 3.44, 21.2], [3.49, 2.92, 23.87], [4.97, 4.7, 23.95], [5.05, 8.41, 7.0], [3.36, 6.73, 6.98], [0.01, 0.01, 9.37], [5.05, 8.42, 9.38], [5.05, 8.41, 11.75], [3.37, 10.1, 11.75], [3.37, 6.73, 14.12], [5.05, 8.41, 14.12], [5.05, 8.41, 16.5], [6.73, 6.73, 16.5], [3.37, 6.73, 18.88], [5.05, 8.41, 18.88], [5.07, 8.47, 21.38], [3.32, 6.74, 21.72], [3.53, 6.65, 24.13], [4.95, 8.91, 23.97], [3.22, 4.58, 43.42], [3.31, 6.58, 43.33], [6.73, 6.5, 42.9], [0.08, 4.76, 43.11], [1.54, 7.31, 42.57], [1.74, 9.19, 42.54], [4.94, 9.19, 42.5], [5.12, 7.11, 42.36], [1.75, 4.57, 40.67], [1.65, 6.67, 40.54], [4.98, 6.6, 40.51], [4.86, 4.76, 40.46], [3.45, 7.31, 39.81], [3.3, 9.16, 39.74], [6.69, 9.19, 39.7], [6.54, 7.1, 39.62], [3.19, 4.59, 37.94], [3.32, 6.67, 37.85], [6.67, 6.61, 37.81], [0.08, 4.76, 37.72], [1.49, 7.3, 37.09], [1.64, 9.14, 37.0], [4.99, 9.19, 36.95], [5.14, 7.1, 36.87], [1.77, 4.57, 35.2], [1.62, 6.67, 35.12], [5.01, 6.61, 35.07], [4.86, 4.77, 34.98], [3.44, 7.29, 34.35], [3.31, 9.13, 34.26], [6.69, 9.19, 34.22], [6.55, 7.11, 34.13], [3.19, 4.59, 32.46], [3.32, 6.67, 32.38], [6.67, 6.61, 32.33], [0.08, 4.76, 32.25], [1.49, 7.3, 31.61], [1.64, 9.14, 31.53], [4.99, 9.19, 31.47], [5.14, 7.1, 31.39], [1.77, 4.57, 29.73], [1.61, 6.66, 29.66], [5.02, 6.62, 29.6], [4.88, 4.77, 29.51], [3.43, 7.3, 28.93], [3.31, 9.13, 28.8], [6.68, 9.26, 28.71], [6.56, 7.15, 28.69], [3.17, 4.6, 27.02], [3.29, 6.66, 26.99], [6.62, 6.61, 26.9], [0.09, 4.77, 26.83], [1.47, 7.25, 26.07], [1.61, 9.08, 26.11], [4.97, 8.95, 25.99], [5.07, 6.9, 25.98], [3.22, 9.63, 43.42], [3.31, 1.54, 43.33], [6.73, 1.45, 42.9], [0.08, 9.81, 43.11], [1.54, 2.27, 42.57], [1.74, 4.14, 42.54], [4.94, 4.14, 42.5], [5.12, 2.07, 42.36], [1.75, 9.62, 40.67], [1.65, 1.62, 40.54], [4.98, 1.55, 40.51], [4.86, 9.81, 40.46], [3.45, 2.26, 39.81], [3.3, 4.11, 39.74], [6.69, 4.14, 39.7], [6.54, 2.05, 39.62], [3.19, 9.63, 37.94], [3.32, 1.62, 37.85], [6.67, 1.56, 37.81], [0.08, 9.81, 37.72], [1.49, 2.25, 37.09], [1.64, 4.09, 37.0], [4.99, 4.14, 36.95], [5.14, 2.05, 36.87], [1.77, 9.62, 35.2], [1.62, 1.62, 35.12], [5.01, 1.57, 35.07], [4.86, 9.82, 34.98], [3.44, 2.24, 34.35], [3.31, 4.09, 34.26], [6.69, 4.14, 34.22], [6.55, 2.06, 34.13], [3.19, 9.63, 32.46], [3.32, 1.62, 32.38], [6.67, 1.56, 32.33], [0.08, 9.81, 32.25], [1.49, 2.25, 31.61], [1.64, 4.09, 31.53], [4.99, 4.14, 31.47], [5.14, 2.05, 31.39], [1.76, 9.63, 29.72], [1.63, 1.62, 29.63], [5.01, 1.56, 29.59], [4.86, 9.81, 29.51], [3.45, 2.23, 28.87], [3.32, 4.07, 28.81], [6.69, 4.08, 28.77], [6.56, 1.99, 28.64], [3.18, 9.59, 26.96], [3.38, 1.63, 26.85], [6.58, 1.63, 26.77], [0.01, 9.83, 26.65], [1.5, 2.24, 26.13], [1.63, 4.05, 26.19], [4.99, 4.31, 26.05], [5.12, 2.2, 25.84]], "relaxed_positions_A": [[1.68, 1.68, 7.0], [6.73, 0.0, 6.98], [3.38, 3.37, 9.37], [1.69, 1.69, 9.38], [1.68, 1.68, 11.75], [0.0, 3.37, 11.75], [0.0, 0.0, 14.12], [1.68, 1.68, 14.12], [1.68, 1.68, 16.5], [3.37, 0.0, 16.5], [0.0, 0.0, 18.88], [1.68, 1.68, 18.88], [1.65, 1.72, 21.19], [0.03, 10.0, 21.19], [6.63, 0.41, 23.98], [1.69, 1.71, 23.27], [1.68, 5.05, 7.0], [6.73, 3.37, 6.98], [3.38, 6.74, 9.37], [1.69, 5.05, 9.38], [1.68, 5.05, 11.75], [0.0, 6.73, 11.75], [0.0, 3.37, 14.12], [1.68, 5.05, 14.12], [1.68, 5.05, 16.5], [3.37, 3.37, 16.5], [0.0, 3.37, 18.88], [1.68, 5.05, 18.88], [1.69, 4.99, 21.3], [0.02, 3.47, 21.19], [6.64, 3.02, 23.96], [1.83, 4.56, 24.68], [1.68, 8.41, 7.0], [6.73, 6.73, 6.98], [3.38, 0.01, 9.37], [1.69, 8.42, 9.38], [1.68, 8.41, 11.75], [0.0, 10.1, 11.75], [0.0, 6.73, 14.12], [1.68, 8.41, 14.12], [1.68, 8.41, 16.5], [3.37, 6.73, 16.5], [0.0, 6.73, 18.88], [1.68, 8.41, 18.88], [1.67, 8.44, 21.25], [0.04, 6.74, 21.71], [6.59, 6.69, 24.17], [1.84, 9.43, 24.61], [5.05, 1.68, 7.0], [3.36, 0.0, 6.98], [0.01, 3.37, 9.37], [5.05, 1.69, 9.38], [5.05, 1.68, 11.75], [3.37, 3.37, 11.75], [3.37, 0.0, 14.12], [5.05, 1.68, 14.12], [5.05, 1.68, 16.5], [6.73, 0.0, 16.5], [3.37, 0.0, 18.88], [5.05, 1.68, 18.88], [5.08, 1.72, 21.08], [3.33, 9.99, 21.19], [3.43, 0.3, 23.49], [5.07, 1.66, 23.07], [5.05, 5.05, 7.0], [3.36, 3.37, 6.98], [0.01, 6.74, 9.37], [5.05, 5.05, 9.38], [5.05, 5.05, 11.75], [3.37, 6.73, 11.75], [3.37, 3.37, 14.12], [5.05, 5.05, 14.12], [5.05, 5.05, 16.5], [6.73, 3.37, 16.5], [3.37, 3.37, 18.88], [5.05, 5.05, 18.88], [5.04, 4.95, 21.51], [3.35, 3.44, 21.17], [3.5, 2.93, 23.96], [4.98, 4.72, 23.96], [5.05, 8.41, 7.0], [3.36, 6.73, 6.98], [0.01, 0.01, 9.37], [5.05, 8.42, 9.38], [5.05, 8.41, 11.75], [3.37, 10.1, 11.75], [3.37, 6.73, 14.12], [5.05, 8.41, 14.12], [5.05, 8.41, 16.5], [6.73, 6.73, 16.5], [3.37, 6.73, 18.88], [5.05, 8.41, 18.88], [5.07, 8.48, 21.46], [3.32, 6.74, 21.71], [3.53, 6.65, 24.2], [4.94, 8.89, 23.99], [3.22, 4.58, 43.48], [3.31, 6.58, 43.4], [6.72, 6.49, 42.96], [0.08, 4.76, 43.18], [1.54, 7.31, 42.63], [1.74, 9.18, 42.6], [4.94, 9.18, 42.56], [5.12, 7.11, 42.42], [1.75, 4.57, 40.73], [1.65, 6.67, 40.6], [4.98, 6.6, 40.57], [4.86, 4.76, 40.52], [3.44, 7.3, 39.87], [3.29, 9.16, 39.81], [6.69, 9.19, 39.77], [6.54, 7.1, 39.68], [3.18, 4.58, 38.0], [3.32, 6.67, 37.92], [6.67, 6.61, 37.87], [0.07, 4.76, 37.79], [1.49, 7.3, 37.15], [1.64, 9.14, 37.07], [4.98, 9.19, 37.01], [5.13, 7.09, 36.93], [1.77, 4.57, 35.26], [1.62, 6.66, 35.19], [5.0, 6.61, 35.13], [4.86, 4.77, 35.05], [3.44, 7.29, 34.41], [3.31, 9.13, 34.32], [6.69, 9.19, 34.28], [6.55, 7.11, 34.19], [3.18, 4.58, 32.52], [3.32, 6.67, 32.44], [6.67, 6.61, 32.4], [0.07, 4.76, 32.31], [1.49, 7.3, 31.67], [1.64, 9.14, 31.59], [4.98, 9.19, 31.53], [5.13, 7.09, 31.45], [1.76, 4.57, 29.79], [1.61, 6.66, 29.73], [5.02, 6.62, 29.66], [4.88, 4.77, 29.56], [3.43, 7.29, 28.99], [3.3, 9.13, 28.86], [6.68, 9.25, 28.76], [6.57, 7.15, 28.75], [3.16, 4.6, 27.08], [3.28, 6.65, 27.05], [6.62, 6.61, 26.97], [0.1, 4.76, 26.89], [1.46, 7.24, 26.12], [1.6, 9.07, 26.17], [4.96, 8.94, 26.06], [5.06, 6.89, 26.05], [3.22, 9.62, 43.48], [3.31, 1.53, 43.4], [6.72, 1.45, 42.96], [0.08, 9.81, 43.18], [1.54, 2.27, 42.63], [1.74, 4.14, 42.6], [4.94, 4.14, 42.56], [5.12, 2.06, 42.42], [1.75, 9.62, 40.73], [1.65, 1.62, 40.6], [4.98, 1.55, 40.57], [4.86, 9.81, 40.52], [3.44, 2.26, 39.87], [3.29, 4.11, 39.81], [6.69, 4.14, 39.77], [6.54, 2.05, 39.68], [3.18, 9.63, 38.0], [3.32, 1.62, 37.92], [6.67, 1.56, 37.87], [0.07, 9.81, 37.79], [1.49, 2.25, 37.15], [1.64, 4.09, 37.07], [4.98, 4.14, 37.01], [5.13, 2.05, 36.93], [1.77, 9.62, 35.26], [1.62, 1.62, 35.19], [5.0, 1.56, 35.13], [4.86, 9.82, 35.05], [3.44, 2.24, 34.41], [3.31, 4.09, 34.32], [6.69, 4.14, 34.28], [6.55, 2.06, 34.19], [3.18, 9.63, 32.52], [3.32, 1.62, 32.44], [6.67, 1.56, 32.4], [0.07, 9.81, 32.31], [1.49, 2.25, 31.67], [1.64, 4.09, 31.59], [4.98, 4.14, 31.53], [5.13, 2.05, 31.45], [1.76, 9.64, 29.78], [1.62, 1.62, 29.69], [5.01, 1.56, 29.65], [4.86, 9.81, 29.56], [3.45, 2.23, 28.93], [3.32, 4.07, 28.87], [6.69, 4.08, 28.83], [6.56, 1.99, 28.71], [3.18, 9.59, 27.01], [3.37, 1.62, 26.91], [6.57, 1.63, 26.83], [0.0, 9.82, 26.7], [1.5, 2.23, 26.19], [1.63, 4.04, 26.25], [4.99, 4.31, 26.12], [5.1, 2.2, 25.91]], "largest_force_eV_per_A": 0.051}, "notes_on_the_results": {"warnings": ["The joined cell has rearranged, moving an atom of H in NaH by 1.4 Å, and another search could end elsewhere.", "The crystals have begun to react or mix, and the values include that. These atoms have lost at least half of their shortest bonds to their own crystal, and are bonded to the other: 1 H of NaH (from Na to Ge)."]}, "run_times": ["structure search with the learned potential PET-MAD and D3 (208 atoms): 1,102 s on 16 vCPUs (AMD EPYC).", "r²SCAN+rVV10 potentials and edges of a bulk crystal in our DFT code, 2 runs (2 to 16 atoms): 5 to 9 s each on 16 vCPUs (AMD EPYC).", "HSE06 band edges of a bulk crystal in our DFT code, 2 runs (2 to 16 atoms): 4 to 14 s each on 16 vCPUs (AMD EPYC).", "r²SCAN+rVV10 relaxation of a slab in our DFT code, 3 runs (96 to 208 atoms): 44 to 622 s each on 16 vCPUs (AMD EPYC).", "r²SCAN+rVV10 single point of a slab in our DFT code, 3 runs (96 to 208 atoms): 28 to 201 s each on 16 vCPUs (AMD EPYC, Intel Xeon)."]}